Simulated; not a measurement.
{"series": "Selective deposition: MoO₂Br₂ [dibromodioxomolybdenum] on a layer of each inhibitor on bare W(110)", "what_changes": "the inhibitor", "about": "These values are gathered from the members' own records, and the series may have further members that aren't given here. A pair of members is compared in the methods that have both. The methods disagree on it if two put it in opposite orders, each by more than any stated margin, and it's otherwise too close to tell if one is within that margin. Signs are counted likewise. A percentage is null where the mean size is within the margin. Agreement between methods doesn't show that they're right.", "quantities": [{"quantity": "the whole precursor's adsorption energy on the full layer, in eV", "methods_and_checks": ["Plane-wave PAW DFT on slabs in the DFT code. Learned potentials proposed the structures, r²SCAN+rVV10 converged them, and any other method is a single point on those. Energies have no zero-point terms. Each member has the fastest of its searched reactions, by transition-state theory at 250 °C and 10 Pa, so the sort can change along the series. A product can fall back until its by-product leaves, or until a further step uses it up, which is assumed to take a second. An H atom that splits off an arriving molecule on a metal is assumed not to return. The layer is one packing in a small periodic cell, on an ideal slab, and a missing molecule repeats in every cell. A real layer has a range of gaps, and boundaries and dirt, and can spread aside to make room. A co-reactant can also change it, as by hydrolysing a silane's remaining ligands. So these numbers don't say whether a real film grows. No barrier in a layer has been checked against a measurement. Forty cases on layers were searched again, from another seed and with twice the effort. In r²SCAN+rVV10, 76 bound states moved by 0.06 eV on average (5% of the binding), and three were lower by 0.2 to 0.9 eV. 126 reactions' tops moved by 0.15 eV (13% of their mean distance from the gas's level): 12 were lower by 0.2 to 1.3 eV, and 14 higher by 0.2 to 1.0. So the fastest rate at 250 °C moved over a hundredfold on 17 of 75 faces. Both searches share their potentials and their rules for sites, and can miss the same path. These are calculated steps on ideal slabs, and no forecast of whether or where a film grows, even where the methods agree. A rule that we built on such steps called 22 of 50 published cases of selective deposition rightly (44%), where always saying “no selectivity” gets 25."], "members": [{"member": "AcOH [acetic acid]", "note": "It's held by a transfer of charge, with no bond, and so this depends on its coverage.", "r²SCAN+rVV10": -0.88, "rev-vdW-DF2": -0.76, "optB88-vdW": -0.91}, {"member": "BuSH [butanethiol]", "note": "It's held by a transfer of charge, with no bond, and so this depends on its coverage.", "r²SCAN+rVV10": -0.79, "rev-vdW-DF2": -0.68, "optB88-vdW": -0.83}, {"member": "Hacac [acetylacetone (enol)]", "r²SCAN+rVV10": -0.63, "rev-vdW-DF2": -0.51, "optB88-vdW": -0.67}, {"member": "SiMe₂(NMe₂)₂ [bis(dimethylamino)dimethylsilane]", "r²SCAN+rVV10": -1.48, "rev-vdW-DF2": -0.96, "optB88-vdW": -1.04}, {"member": "SiMe₃(NMe₂) [(dimethylamino)trimethylsilane]", "r²SCAN+rVV10": -4.67, "rev-vdW-DF2": -3.97, "optB88-vdW": -3.98}, {"member": "aniline", "r²SCAN+rVV10": -2.02, "rev-vdW-DF2": -1.49, "optB88-vdW": -1.64}], "agreement": {"margin": 0.1, "all methods": {"on_each_member's_sign": {"agree": 6, "disagree": 0}, "on_each_pair's_order": {"agree": 14, "disagree": 0, "too_close_to_tell": 1}}, "rev-vdW-DF2 against r²SCAN+rVV10": {"on_each_member's_sign": {"agree": 6, "disagree": 0}, "on_each_pair's_order": {"agree": 14, "disagree": 0, "too_close_to_tell": 1}, "mean_difference": 0.35, "mean_absolute_difference_as_percent_of_the_mean_size": 20.1, "mean_absolute_difference_in_changes_between_members_as_percent_of_their_mean_size": 18.7}, "optB88-vdW against r²SCAN+rVV10": {"on_each_member's_sign": {"agree": 6, "disagree": 0}, "on_each_pair's_order": {"agree": 14, "disagree": 0, "too_close_to_tell": 1}, "mean_difference": 0.233, "mean_absolute_difference_as_percent_of_the_mean_size": 15.5, "mean_absolute_difference_in_changes_between_members_as_percent_of_their_mean_size": 22.5}}}, {"quantity": "the energy of the fastest reaction's top on the full layer, from the reactants, in eV", "methods_and_checks": ["Plane-wave PAW DFT on slabs in the DFT code. Learned potentials proposed the structures, r²SCAN+rVV10 converged them, and any other method is a single point on those. Energies have no zero-point terms. Each member has the fastest of its searched reactions, by transition-state theory at 250 °C and 10 Pa, so the sort can change along the series. A product can fall back until its by-product leaves, or until a further step uses it up, which is assumed to take a second. An H atom that splits off an arriving molecule on a metal is assumed not to return. The layer is one packing in a small periodic cell, on an ideal slab, and a missing molecule repeats in every cell. A real layer has a range of gaps, and boundaries and dirt, and can spread aside to make room. A co-reactant can also change it, as by hydrolysing a silane's remaining ligands. So these numbers don't say whether a real film grows. No barrier in a layer has been checked against a measurement. Forty cases on layers were searched again, from another seed and with twice the effort. In r²SCAN+rVV10, 76 bound states moved by 0.06 eV on average (5% of the binding), and three were lower by 0.2 to 0.9 eV. 126 reactions' tops moved by 0.15 eV (13% of their mean distance from the gas's level): 12 were lower by 0.2 to 1.3 eV, and 14 higher by 0.2 to 1.0. So the fastest rate at 250 °C moved over a hundredfold on 17 of 75 faces. Both searches share their potentials and their rules for sites, and can miss the same path. These are calculated steps on ideal slabs, and no forecast of whether or where a film grows, even where the methods agree. A rule that we built on such steps called 22 of 50 published cases of selective deposition rightly (44%), where always saying “no selectivity” gets 25."], "members": [{"member": "AcOH [acetic acid]", "note": "MoO₂Br₂ → MoO₂Br* + Br*. Somewhere on its path inhibitors have moved across the face, with no barrier calculated for that.", "r²SCAN+rVV10": 0.67, "rev-vdW-DF2": 0.98, "optB88-vdW": 0.8}, {"member": "BuSH [butanethiol]", "note": "MoO₂Br₂ → MoO₂Br* + Br*. Its top is a constrained structure, and no saddle. Somewhere on its path inhibitors have moved across the face, with no barrier calculated for that.", "r²SCAN+rVV10": 1.84, "rev-vdW-DF2": 2.38, "optB88-vdW": 2.15}, {"member": "Hacac [acetylacetone (enol)]", "note": "MoO₂Br₂ → MoO₂Br* + Br*. Its top is a constrained structure, and no saddle.", "r²SCAN+rVV10": -0.42, "rev-vdW-DF2": -0.18, "optB88-vdW": -0.35}, {"member": "SiMe₂(NMe₂)₂ [bis(dimethylamino)dimethylsilane]", "note": "[C₂H₆N]* + MoO₂Br₂ → Br* + [C₂H₆N]MoO₂Br*, where the inhibitor's group is in square brackets.", "r²SCAN+rVV10": -3.67, "rev-vdW-DF2": -3.14, "optB88-vdW": -3.25}, {"member": "SiMe₃(NMe₂) [(dimethylamino)trimethylsilane]", "note": "MoO₂Br₂ → MoO₂Br* + Br*.", "r²SCAN+rVV10": -4.3, "rev-vdW-DF2": -3.59, "optB88-vdW": -3.6}], "agreement": {"margin": 0.1, "all methods": {"on_each_member's_sign": {"agree": 5, "disagree": 0}, "on_each_pair's_order": {"agree": 10, "disagree": 0}}, "rev-vdW-DF2 against r²SCAN+rVV10": {"on_each_member's_sign": {"agree": 5, "disagree": 0}, "on_each_pair's_order": {"agree": 10, "disagree": 0}, "mean_difference": 0.466, "mean_absolute_difference_as_percent_of_the_mean_size": 21.4, "mean_absolute_difference_in_changes_between_members_as_percent_of_their_mean_size": 7.0}, "optB88-vdW against r²SCAN+rVV10": {"on_each_member's_sign": {"agree": 5, "disagree": 0}, "on_each_pair's_order": {"agree": 10, "disagree": 0}, "mean_difference": 0.326, "mean_absolute_difference_as_percent_of_the_mean_size": 15.0, "mean_absolute_difference_in_changes_between_members_as_percent_of_their_mean_size": 9.3}}}, {"quantity": "the whole precursor's adsorption energy on the layer with one molecule missing, in eV", "methods_and_checks": ["Plane-wave PAW DFT on slabs in the DFT code. Learned potentials proposed the structures, r²SCAN+rVV10 converged them, and any other method is a single point on those. Energies have no zero-point terms. Each member has the fastest of its searched reactions, by transition-state theory at 250 °C and 10 Pa, so the sort can change along the series. A product can fall back until its by-product leaves, or until a further step uses it up, which is assumed to take a second. An H atom that splits off an arriving molecule on a metal is assumed not to return. The layer is one packing in a small periodic cell, on an ideal slab, and a missing molecule repeats in every cell. A real layer has a range of gaps, and boundaries and dirt, and can spread aside to make room. A co-reactant can also change it, as by hydrolysing a silane's remaining ligands. So these numbers don't say whether a real film grows. No barrier in a layer has been checked against a measurement. Forty cases on layers were searched again, from another seed and with twice the effort. In r²SCAN+rVV10, 76 bound states moved by 0.06 eV on average (5% of the binding), and three were lower by 0.2 to 0.9 eV. 126 reactions' tops moved by 0.15 eV (13% of their mean distance from the gas's level): 12 were lower by 0.2 to 1.3 eV, and 14 higher by 0.2 to 1.0. So the fastest rate at 250 °C moved over a hundredfold on 17 of 75 faces. Both searches share their potentials and their rules for sites, and can miss the same path. These are calculated steps on ideal slabs, and no forecast of whether or where a film grows, even where the methods agree. A rule that we built on such steps called 22 of 50 published cases of selective deposition rightly (44%), where always saying “no selectivity” gets 25."], "members": [{"member": "AcOH [acetic acid]", "note": "It's held by a transfer of charge, with no bond, and so this depends on its coverage.", "r²SCAN+rVV10": -1.0, "rev-vdW-DF2": -0.86, "optB88-vdW": -1.01}, {"member": "BuSH [butanethiol]", "note": "It binds more strongly beyond a barrier to its entry. It's held by a transfer of charge, with no bond, and so this depends on its coverage.", "r²SCAN+rVV10": -1.11, "rev-vdW-DF2": -0.88, "optB88-vdW": -1.13}, {"member": "Hacac [acetylacetone (enol)]", "r²SCAN+rVV10": -5.59, "rev-vdW-DF2": -5.02, "optB88-vdW": -5.11}, {"member": "SiMe₂(NMe₂)₂ [bis(dimethylamino)dimethylsilane]", "r²SCAN+rVV10": -4.58, "rev-vdW-DF2": -4.03, "optB88-vdW": -4.04}, {"member": "SiMe₃(NMe₂) [(dimethylamino)trimethylsilane]", "r²SCAN+rVV10": -5.08, "rev-vdW-DF2": -4.63, "optB88-vdW": -4.72}, {"member": "aniline", "r²SCAN+rVV10": -5.87, "rev-vdW-DF2": -5.27, "optB88-vdW": -5.31}], "agreement": {"margin": 0.1, "all methods": {"on_each_member's_sign": {"agree": 6, "disagree": 0}, "on_each_pair's_order": {"agree": 14, "disagree": 0, "too_close_to_tell": 1}}, "rev-vdW-DF2 against r²SCAN+rVV10": {"on_each_member's_sign": {"agree": 6, "disagree": 0}, "on_each_pair's_order": {"agree": 14, "disagree": 0, "too_close_to_tell": 1}, "mean_difference": 0.423, "mean_absolute_difference_as_percent_of_the_mean_size": 10.9, "mean_absolute_difference_in_changes_between_members_as_percent_of_their_mean_size": 8.9}, "optB88-vdW against r²SCAN+rVV10": {"on_each_member's_sign": {"agree": 6, "disagree": 0}, "on_each_pair's_order": {"agree": 15, "disagree": 0}, "mean_difference": 0.318, "mean_absolute_difference_as_percent_of_the_mean_size": 8.5, "mean_absolute_difference_in_changes_between_members_as_percent_of_their_mean_size": 12.2}}}, {"quantity": "the energy of the fastest reaction's top on the layer with one molecule missing, from the reactants, in eV", "methods_and_checks": ["Plane-wave PAW DFT on slabs in the DFT code. Learned potentials proposed the structures, r²SCAN+rVV10 converged them, and any other method is a single point on those. Energies have no zero-point terms. Each member has the fastest of its searched reactions, by transition-state theory at 250 °C and 10 Pa, so the sort can change along the series. A product can fall back until its by-product leaves, or until a further step uses it up, which is assumed to take a second. An H atom that splits off an arriving molecule on a metal is assumed not to return. The layer is one packing in a small periodic cell, on an ideal slab, and a missing molecule repeats in every cell. A real layer has a range of gaps, and boundaries and dirt, and can spread aside to make room. A co-reactant can also change it, as by hydrolysing a silane's remaining ligands. So these numbers don't say whether a real film grows. No barrier in a layer has been checked against a measurement. Forty cases on layers were searched again, from another seed and with twice the effort. In r²SCAN+rVV10, 76 bound states moved by 0.06 eV on average (5% of the binding), and three were lower by 0.2 to 0.9 eV. 126 reactions' tops moved by 0.15 eV (13% of their mean distance from the gas's level): 12 were lower by 0.2 to 1.3 eV, and 14 higher by 0.2 to 1.0. So the fastest rate at 250 °C moved over a hundredfold on 17 of 75 faces. Both searches share their potentials and their rules for sites, and can miss the same path. These are calculated steps on ideal slabs, and no forecast of whether or where a film grows, even where the methods agree. A rule that we built on such steps called 22 of 50 published cases of selective deposition rightly (44%), where always saying “no selectivity” gets 25."], "members": [{"member": "AcOH [acetic acid]", "note": "[C₂H₃O₂]* + MoO₂Br₂ → Br* + [C₂H₃O₂]MoO₂Br*, where the inhibitor's group is in square brackets. Its top is a constrained structure, and no saddle.", "r²SCAN+rVV10": 0.38, "rev-vdW-DF2": 0.81, "optB88-vdW": 0.61}, {"member": "BuSH [butanethiol]", "note": "[C₄H₉S]* + MoO₂Br₂ → Br* + [C₄H₉S]MoO₂Br*, where the inhibitor's group is in square brackets. Its top is a constrained structure, and no saddle.", "r²SCAN+rVV10": -0.59, "rev-vdW-DF2": -0.17, "optB88-vdW": -0.4}, {"member": "Hacac [acetylacetone (enol)]", "note": "MoO₂Br₂ → MoO₂Br* + Br*.", "r²SCAN+rVV10": -5.05, "rev-vdW-DF2": -4.45, "optB88-vdW": -4.47}, {"member": "SiMe₂(NMe₂)₂ [bis(dimethylamino)dimethylsilane]", "note": "MoO₂Br₂ → its products* (Mo–Br parted). It's taken to have no barrier, which DFT didn't test."}, {"member": "SiMe₃(NMe₂) [(dimethylamino)trimethylsilane]", "note": "MoO₂Br₂ → its products* (Mo–Br parted). It's taken to have no barrier, which DFT didn't test."}, {"member": "aniline", "note": "MoO₂Br₂ → MoO₂Br* + Br*.", "r²SCAN+rVV10": -5.58, "rev-vdW-DF2": -5.05, "optB88-vdW": -5.08}], "agreement": {"margin": 0.1, "all methods": {"on_each_member's_sign": {"agree": 4, "disagree": 0}, "on_each_pair's_order": {"agree": 6, "disagree": 0}}, "rev-vdW-DF2 against r²SCAN+rVV10": {"on_each_member's_sign": {"agree": 4, "disagree": 0}, "on_each_pair's_order": {"agree": 6, "disagree": 0}, "mean_difference": 0.495, "mean_absolute_difference_as_percent_of_the_mean_size": 17.1, "mean_absolute_difference_in_changes_between_members_as_percent_of_their_mean_size": 2.9}, "optB88-vdW against r²SCAN+rVV10": {"on_each_member's_sign": {"agree": 4, "disagree": 0}, "on_each_pair's_order": {"agree": 6, "disagree": 0}, "mean_difference": 0.375, "mean_absolute_difference_as_percent_of_the_mean_size": 12.9, "mean_absolute_difference_in_changes_between_members_as_percent_of_their_mean_size": 6.4}}}]}